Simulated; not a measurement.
{"formula": "Sr3CaTa2O9", "space_group": "P2_1/c", "property": "orbital make-up of the electronic states", "method": {"name": "r²SCAN, with Löwdin's projections of the states", "program": "our DFT code", "known_error": "In our tests on 61 crystals, our DFT code and VASP agreed within 0.05 eV on a centre and 1 point on a share nine times in ten, but another choice of orbitals often changes a share by 10 to 60% of itself, and typically moves a centre by 0.1 eV, or by 0.3 for an early metal's d and 0.7 for a metal's p."}, "notes": ["Our DFT code projects the states on free atoms' orbitals, made orthogonal by Löwdin's method, and our own script averages over energy, so counts and shares are approximate.", "A shell's centre is the mean energy of the middle 80% of its filled states, over all its element's atoms, and its marks are the means around their 10% and 90% points. Its count includes its share of the bonds, so a formally empty shell has one too.", "What a shell has below the lowest energy that is counted, as in the 2s bands of N, O and F, is left out, so its count can be short.", "Energies are from the valence-band top, and states are counted down to −12 eV. A shell may have gaps between its marks, so its centre is a mean and needn't be a level. Weight in a distant band can pull a mark far out, and the centre too.", "The shares of the highest filled and the lowest empty state are means over any states that are degenerate with them. Those within 0.3 eV can differ, since a flatter band nearby can outweigh that state.", "The rest of the states lies in shells that aren't named, such as most elements' outer s, or in no orbital, as between the atoms. Most metals' empty p shells aren't projected on, so their neighbours' counts and shares take in part of that weight.", "The empty d shells of Sr and Ca are projected on for the shares, and not for the counts.", "The d shells of Sr and Ca are wide enough to take in part of the neighbours' states, so their weight in the filled states can be too high.", "These states are calculated without spin–orbit coupling, which would split Ta 5d.", "The remaining notes are on the crystal's structure and ground state.", "In a wide-gap oxide of Ti, V, Nb, Ta, Mo or W, the gap in r²SCAN is typically 0 to 15% below the measured edge of absorption, by our tests."], "structure": {"cell": {"a": 14.228, "b": 5.806, "c": 9.969, "beta": 90.19}, "sites": [["Sr", "4e", 0.0831, 0.0373, 0.3354], ["Sr", "4e", 0.2522, 0.5313, 0.508], ["Sr", "4e", 0.4114, 0.0327, 0.6672], ["Ca", "2a", 0, 0, 0], ["Ca", "2b", 0.5, 0, 0], ["Ta", "4e", 0.1645, 0.5052, 0.1719], ["Ta", "4e", 0.3348, 0.0037, 0.3388], ["O", "4e", 0.0663, 0.1891, 0.6035], ["O", "4e", 0.093, 0.7225, 0.6342], ["O", "4e", 0.1193, 0.0231, 0.8517], ["O", "4e", 0.2267, 0.5153, 0.9837], ["O", "4e", 0.2509, 0.2184, 0.2186], ["O", "4e", 0.273, 0.7231, 0.2408], ["O", "4e", 0.3797, 0.2277, 0.9304], ["O", "4e", 0.4043, 0.6989, 0.9536], ["O", "4e", 0.4333, 0.0203, 0.2082]], "relaxed_in": "r²SCAN", "starting_structure": "a guess, made by putting other elements into another crystal's structure, and relaxing or resizing it with learned potentials"}, "values": {"filled_shells": {"Ta 5d": {"electrons_per_atom": 2.4, "centre_eV": -3.12, "lower_mark_eV": -4.0, "upper_mark_eV": -2.1}, "O 2p": {"electrons_per_atom": 5.1, "centre_eV": -1.64, "lower_mark_eV": -3.6, "upper_mark_eV": -0.3}}, "shares_within_0.3_eV_of_the_valence_band_top_percent": {"O 2p": 95, "Sr 4d": 2, "the rest": 2}, "shares_within_0.3_eV_of_the_conduction_band_bottom_percent": {"Ta 5d": 71, "O 2p": 12, "Sr 4d": 7, "Ca 3d": 6, "the rest": 4}, "shares_of_the_highest_filled_state_percent": {"O 2p": 96, "Sr 4d": 1, "the rest": 2}, "shares_of_the_lowest_empty_state_percent": {"Ta 5d": 70, "O 2p": 10, "Ca 3d": 9, "Sr 4d": 8, "the rest": 3}}, "ground_state": {"method": "r²SCAN", "program": "our DFT code", "energy_above_hull_meV_per_atom": 0, "magnetic_order": "none"}, "run_times": {"this_property": ["Our DFT code, r²SCAN single point with density of states, 2 runs (60 atoms, 45 k-points, 240-point k-mesh for the density of states): 4.2 to 5.1 min each on 16 vCPUs (AMD EPYC).", "Of these, the runs added for the analysis of the shells (methods run: r²SCAN) used 67 vCPU-minutes.", "Of these, the runs added for the analysis of the band edges (methods run: r²SCAN) used 82 vCPU-minutes.", "A calculation may also rest on runs that weren't added for it."]}}